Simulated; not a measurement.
{"formula": "Zr2Ta3Rh", "space_group": "P6_3/mmc", "property": "plasma frequency and Fermi velocity", "method": {"name": "r²SCAN", "program": "The DFT code and BoltzTraP2 26.3.1", "known_error": "In our tests on 28 metals, its plasma frequencies missed the measured ones by 13% in the median and were mostly too high, most of all in the magnets Fe and FeSn, at 1.7 and 2.6 times the measured."}, "notes": ["BoltzTraP2 interpolated the bands from 95 irreducible k-points. The sums over the Fermi surface are at 300 K, without spin–orbit coupling. The plasma frequency is Drude's, unscreened. All electrons are taken to have one mean free path λ, which isn't calculated. Correlations that make electrons heavier are left out."], "structure": {"cell": {"a": 5.578, "c": 8.584}, "sites": [["Zr", "4f", "1/3", "2/3", 0.059], ["Ta", "6h", 0.8312, 0.6624, 0.25], ["Rh", "2a", 0, 0, 0]], "relaxed_in": "r²SCAN", "starting_structure": "a guess, made by putting other elements into another crystal's structure, and relaxing or resizing it with learned potentials"}, "values": {"plasma_frequency_eV": 3.36, "rms_fermi_velocity_1e5_m_per_s": 3.85, "resistivity_times_mean_free_path_1e-16_ohm_m2": 17.7, "lowest_plasma_frequency_eV": 3.11, "highest_plasma_frequency_eV": 3.8, "resistivity_times_mean_free_path_along_best_axis_1e-16_ohm_m2": 13.9, "resistivity_times_mean_free_path_along_worst_axis_1e-16_ohm_m2": 20.5}, "ground_state": {"method": "r²SCAN", "program": "dft", "energy_above_hull_meV_per_atom": 0, "magnetic_order": "none"}, "notes_on_the_results": {"notes": ["The plasma frequency is 3.11 eV in the ab plane and 3.80 along c, with a root mean square of 3.36. On their own k-mesh, these sums have 0.56 states per eV and atom at the Fermi level.", "The resistivity times λ is 20.5 × 10⁻¹⁶ Ω m² in the ab plane and 13.9 along c, with a harmonic mean of 17.7."]}, "run_times": {"this_property": ["r²SCAN single point with band energies (12 atoms, 245 k-points, bands at 48 k-points): 18 s on 4 vCPUs (AMD EPYC).", "r²SCAN single point with band energies, 2 runs (12 atoms, 245 k-points): 10 s (bands at 95 k-points) and 27 s (bands at 320 k-points) on 16 vCPUs (AMD EPYC).", "BoltzTraP2, band interpolation and Boltzmann transport, 2 runs (12 atoms): 6 s (9 bands, 48 irreducible k-points) and 6 s (10 bands, 95 irreducible k-points) on 4 vCPUs (Intel Xeon).", "Together these used 12 vCPU-minutes."]}}